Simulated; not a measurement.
{"formula": "Ba3Pd4Zn2", "space_group": "C2/m", "property": "Bader charges", "method": {"name": "r²SCAN, with Bader's analysis of the density", "program": "our DFT code", "known_error": "In our tests on over 100 crystals, our DFT code's and VASP's mean charges of an element differed by 0.01 e in the median, and by about 0.3 e at most, in perchlorates, where our DFT code's match a calculation with all the electrons."}, "notes": ["Sites are numbered by element in the order of the structure's list, and are given only where an element's atoms differ by 0.05 e or more.", "A Bader charge is not an oxidation state: in a salt it's usually smaller, and in an alloy it also counts how the atoms share the space.", "Our own script averages the atoms' charges, and gives any maximum of the density on a bond between two like atoms of a non-metal or metalloid to those atoms.", "Electrons between the atoms, as in an electride, count as an atom's unless the density has a maximum there."], "structure": {"cell": {"a": 11.38, "b": 4.474, "c": 9.069, "beta": 101.02}, "sites": [["Ba", "2a", 0, 0, 0], ["Ba", "4i", 0.3797, 0, 0.616], ["Pd", "4i", 0.0932, 0, 0.6468], ["Pd", "4i", 0.2624, 0, 0.912], ["Zn", "4i", 0.3191, 0, 0.2069]], "relaxed_in": "r²SCAN", "starting_structure": "a guess, made by putting other elements into another crystal's structure, and relaxing or resizing it with learned potentials"}, "values": {"mean_charges_e": {"Ba": 1.17, "Pd": -0.88, "Zn": 0.0}, "charges_of_unlike_sites_e": {"Ba1": 1.22, "Ba2": 1.14, "Pd1": -0.99, "Pd2": -0.76}, "mean_basin_volumes_Å3": {"Ba": 28.4, "Pd": 25.5, "Zn": 19.8}}, "ground_state": {"method": "r²SCAN", "program": "our DFT code", "energy_above_hull_meV_per_atom": 27, "magnetic_order": "none"}, "run_times": {"this_property": ["Our DFT code, r²SCAN single point with Bader charges (9 atoms, 450 k-points): 19 s on 16 vCPUs (AMD EPYC)."]}}